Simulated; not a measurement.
{"formula": "VMnSi", "space_group": "P-62m", "property": "Bader charges", "method": {"name": "r²SCAN, with Bader's analysis of the density", "program": "our DFT code", "known_error": "In our tests on over 100 crystals, our DFT code's and VASP's mean charges of an element differed by 0.01 e in the median, and by about 0.3 e at most, in perchlorates, where our DFT code's match a calculation with all the electrons."}, "notes": ["Sites are numbered by element in the order of the structure's list, and are given only where an element's atoms differ by 0.05 e or more.", "A Bader charge is not an oxidation state: in a salt it's usually smaller, and in an alloy it also counts how the atoms share the space.", "Our own script averages the atoms' charges, and gives any maximum of the density on a bond between two like atoms of a non-metal or metalloid to those atoms.", "Electrons between the atoms, as in an electride, count as an atom's unless the density has a maximum there.", "The remaining notes are on the crystal's structure and ground state.", "A non-collinear magnetic order, of which none was calculated, may be lower.", "r²SCAN can give a metal moments that are too large, or that the real one lacks, and can choose the wrong order."], "caution": "The crystal's structure or ground state is in some doubt; see the notes after the results.", "values": {"mean_charges_e": {"V": 0.97, "Mn": 0.06, "Si": -1.04}, "charges_of_unlike_sites_e": {"Si1": -0.85, "Si2": -1.13}, "mean_basin_volumes_Å3": {"V": 10.5, "Mn": 11.9, "Si": 15.8}}, "structure": {"cell": {"a": 6.352, "c": 3.283}, "sites": [["V", "3f", 0.4072, 0, 0], ["Mn", "3g", 0.7422, 0, 0.5], ["Si", "1a", 0, 0, 0], ["Si", "2d", "1/3", "2/3", 0.5]], "relaxed_in": "r²SCAN", "starting_structure": "a guess, made by putting other elements into another crystal's structure, and relaxing or resizing it with learned potentials"}, "ground_state": {"method": "r²SCAN", "program": "our DFT code", "energy_above_hull_meV_per_atom": 41, "magnetic_order": "antiferromagnetic"}, "notes_on_the_results": {"notes": ["The remaining notes are on the crystal's structure and ground state.", "The crystal's relaxation began in space group Ima2 with 18 atoms in the primitive cell, and ended within 0.03 Å of the higher symmetry of space group P-62m.", "In its magnetic order, a distortion shifts atoms by up to 0.01 Å, which is averaged out in the structure that is given."]}, "run_times": {"this_property": ["Our DFT code, r²SCAN single point with Bader charges (36 atoms, 240 k-points, spin-polarised): 3.9 min on 16 vCPUs (AMD EPYC)."]}}